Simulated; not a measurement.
{"formula": "VRuB", "space_group": "P-62m", "property": "magnetic ground state among collinear orders", "method": {"name": "r²SCAN", "program": "dft", "known_error": "On metals of V to Ni other than oxides and halides in our tests, it told rightly whether a magnet has a net moment or is an antiferromagnet in 82 of 96, made strong magnets' net moments 14% too large on average, and gave moments to 13 of 22 that have no magnetic order. Its competing phases and elements may have used any of our builds. Put on one zero, their energies agreed within 0.13 meV per atom in nine of ten, but about one magnetic run in fifty ended in another state."}, "notes": ["The moments are spins alone, and a site's is that within a sphere whose radius is about 0.4 of its atom's shortest bond.", "A label such as B2 counts that element's sites, in the structure's order.", "The polarisation is averaged over about 0.1 eV.", "Moments that are too large can reverse the polarisation's sign, as they do in iron.", "In our tests r²SCAN made most magnetic metals' net moments too large, a few by over half. A weak moment can be several times too large, and even a large one may not be real."], "caution": "Some of these results are doubtful; see the notes after them.", "values": {"magnetic_order": "ferromagnetic", "kind_of_order_is_decided_in_this_method": false, "net_moment_μB_per_formula_unit": 0.52, "magnetisation_T": 0.19, "site_moments_μB": {"V": 0.42, "Ru": 0.06, "B2": -0.04}, "spin_polarisation_at_fermi_level_percent": 44, "list_of_orders": [{"order": "parallel spins", "energy_meV_per_magnetic_atom": 0}, {"order": "spins opposed in 2/3 of the V–V pairs at 3.25 Å", "energy_meV_per_magnetic_atom": 1.6}, {"order": "no moments", "energy_meV_per_magnetic_atom": 15.0}]}, "structure": {"cell": {"a": 6.191, "c": 2.912}, "sites": [["V", "3f", 0.4077, 0, 0], ["Ru", "3g", 0.7423, 0, 0.5], ["B", "1a", 0, 0, 0], ["B", "2d", "1/3", "2/3", 0.5]], "relaxed_in": "r²SCAN", "starting_structure": "a guess, made by putting other elements into a known structure and scaling its cell"}, "ground_state": {"method": "r²SCAN", "program": "dft", "energy_above_hull_meV_per_atom": 94}, "notes_on_the_results": {"notes": ["By their coarse meshes of k-points, the list's energies can be several meV off.", "The magnetic order is undecided, since the lowest states are too close to rank with confidence. One of them has opposed spins and no net moment, and the values are for another. DFT often gives a metal weak moments that the real one lacks, so this one's may not be real.", "This is the lowest state found from nine collinear starts. The list's distances and energies, per V, are from rougher runs with fewer k-points, on the structure relaxed from parallel spins. With the two compared states relaxed and with the full k-points, the best other state lies 1.7 meV per V higher."]}}